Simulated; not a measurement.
{"formula": "Mg3Cu2Al", "space_group": "Fd-3m", "property": "orbital make-up of the electronic states", "method": {"name": "r²SCAN, with Löwdin's projections of the states", "program": "our DFT code", "known_error": "In our tests on 61 crystals, our DFT code and VASP agreed within 0.05 eV on a centre and 1 point on a share nine times in ten, but another choice of orbitals often changes a share by 10 to 60% of itself, and typically moves a centre by 0.1 eV, or by 0.3 for an early metal's d and 0.7 for a metal's p."}, "notes": ["Our DFT code projects the states on free atoms' orbitals, made orthogonal by Löwdin's method, and our own script averages over energy, so counts and shares are approximate.", "A shell's centre is the mean energy of the middle 80% of its filled states, over all its element's atoms, and its marks are the means around their 10% and 90% points. Its count includes its share of the bonds, so a formally empty shell has one too.", "Energies are from the Fermi level, and states are counted down to −12 eV, or −17 for Al 3p. A shell may have gaps between its marks, so its centre is a mean and needn't be a level. Weight in a distant band can pull a mark far out, and the centre too.", "Densities of states are of both spins, and are converged to about 5%, except beside narrow peaks and in dips. Those at the Fermi level are averaged over about 0.1 eV, so beside a steep edge they take in its tail."], "caution": "Some of these results are doubtful; see the notes after them.", "values": {"filled_shells": {"Cu 3d": {"electrons_per_atom": 9.8, "centre_eV": -3.72, "lower_mark_eV": -4.6, "upper_mark_eV": -3.0}, "Al 3p": {"electrons_per_atom": 3.3, "centre_eV": -3.41, "lower_mark_eV": -6.5, "upper_mark_eV": -0.6}}, "states_at_the_fermi_level_per_eV_per_atom": 0.24, "mean_states_per_eV_per_atom_in_ranges_from_the_fermi_level": {"−1.5 to 0 eV": 0.31, "−0.3 to 0 eV": 0.19, "0 to 0.3 eV": 0.29, "0 to 1.5 eV": 0.32}, "shares_at_the_fermi_level_percent": {"Al 3p": 29, "Cu 3d": 10, "the rest": 62}, "states_at_the_fermi_level_per_eV_per_atom_of_its_element": {"Cu 3d": 0.07, "Al 3p": 0.41}}, "structure": {"origin_choice": 2, "cell": {"a": 11.668}, "sites": [["Mg", "48f", 0.4286, 0.125, 0.125], ["Cu", "32e", 0.2066, 0.2066, 0.2066], ["Al", "16c", 0, 0, 0]], "relaxed_in": "r²SCAN", "starting_structure": "a guess, made by putting other elements into another crystal's structure, and relaxing or resizing it with learned potentials"}, "ground_state": {"method": "r²SCAN", "program": "our DFT code", "energy_above_hull_meV_per_atom": 0, "magnetic_order": "none"}, "notes_on_the_results": {"notes": ["Within 1.5 eV of the Fermi level the density of states, per eV and atom and averaged over about 0.1 eV, is highest (0.50) at −1.45 eV. Within 1.5 eV of the Fermi level it is lowest (0.18) at −0.15 eV.", "The rest of the states lies in shells that aren't named, such as most elements' outer s, or in no orbital, as between the atoms. At the Fermi level it is so large that the named shells are a poor description. Most metals' empty p shells aren't projected on, so their neighbours' counts and shares take in part of that weight."]}, "run_times": {"this_property": ["Our DFT code, r²SCAN single point with density of states (24 atoms, 6×6×6 k-mesh, 10×10×10 k-mesh for the density of states): 15 s on 16 vCPUs (AMD EPYC)."]}}